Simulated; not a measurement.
{"title": "Ordered monolayers of R–SH (R = dodecyl) on bare ZrN(100)", "method": "Plane-wave PAW DFT in VASP 6.6.1, at 0 K with no vibrations. rev-vdW-DF2 relaxed the structures, and r²SCAN+rVV10, optB88-vdW and BEEF-vdW are single points on those. The three vdW-DFs use VASP's recommended PAW datasets at 500 eV, and r²SCAN+rVV10 harder ones at 600 eV. The single points have real-space projectors, a dipole correction and on a metal a finer mesh of k-points than the relaxations. Smearing is Gaussian, of 0.15 eV on a metal and otherwise 0.03, and energies are extrapolated to none. At each density, rigid molecules with extended chains were packed from random starts, the learned potential PET-MAD-S with D3 relaxed and varied the best of those, and DFT relaxed the lowest few. The free molecule is the lowest of up to four conformers, with its chain extended.", "known_errors": "This kind of calculation missed our marks against measured monolayers, each of which was compared at its measured density, or else at the one with the lowest energy per molecule. For 33 layers the change of work function was off by 0.5 to 0.6 eV (69 to 87%, by the functional), mostly too negative, which is about as poor as guessing one value. Only 8 of those were measured from a clean face, and there rev-vdW-DF2 was off by 0.4 eV (56%). The tilts of 22 were off by 23° (109%), mostly too large. The thicknesses of 13 were off by 18%, and the densities of 18 by 19%, both mostly too small. The energies are unchecked. A second, harder search of 55 random layers found a packing over 0.1 eV lower for 3 of them, by up to 0.3 eV (16%). It moved their changes of work function, which depend strongly on the packing, by about 0.14 eV (12%) on average, and by up to 1.6 eV. Finer k-points moved 16 layers' energies by at most 0.02 eV (0.3% on average). The layer is a perfect crystal with at most three molecules in its cell, on a flat face. So small a cell can space the heads unevenly, which overstates a layer's crowding. A real layer has disordered chains, domains and pinholes, and may rebuild the face, as thiolates do on Cu, Ag and Au by binding adatoms. The search started from the stated form of the head, with acidic protons free to move, so another form may be lower. No barrier to forming the layer, or to its falling apart, was calculated. The energies leave out the entropy that a gas loses on binding, and any solvent, so they don't by themselves say which density forms. ", "face": {"name": "bare ZrN(100)", "made": "The slab was cut from the bulk crystal, with 4 atomic layers. The lowest 2 are held at the bulk's places. It keeps the lattice constants of r²SCAN+rVV10, and was relaxed again in each layer's own cell.", "known_error": "This slab is thin: with four more planes, one layer's change of work function went from 0.13 to 0.28 eV, and the energy moved by at most 0.05 eV (4%)."}, "molecule": {"formula": "C₁₂H₂₆S", "smiles": "SCCCCCCCCCCCC", "R": "dodecyl"}, "equation": "R–SH → RS* + ½ H₂", "notation": "* marks what is on the face, and a negative energy is downhill from the clean face and the gas. A tilt is from the face's normal, and the thickness runs from the clean face's highest atom to each molecule's highest, both other than H, and is averaged over the cell's molecules. The change of work function is that of the vacuum level over the face, against that under the slab.", "layers": [{"molecules_per_nm²": 4.77, "area_per_molecule_Å²": 21.0, "molecules_in_the_cell": 1, "k_points": "9×9", "energy_of_the_equation_per_molecule_eV": {"rev-vdW-DF2": -2.78, "r²SCAN+rVV10": -2.97, "optB88-vdW": -3.28, "BEEF-vdW": -2.42}, "energy_per_area_in_rev-vdW-DF2_eV_per_nm²": -13.3, "change_of_work_function_eV": {"rev-vdW-DF2": 0.88, "r²SCAN+rVV10": 1.05, "optB88-vdW": 0.93, "BEEF-vdW": 0.97}, "work_function_of_the_clean_slab_eV": {"rev-vdW-DF2": 2.73, "r²SCAN+rVV10": 2.28, "optB88-vdW": 2.71, "BEEF-vdW": 2.72}, "tilt_of_each_tail_degrees": [28], "thickness_Å": 15.7, "gauche_bonds_within_the_cell's_tails": 0, "each_molecule's_bonds_to_the_face_Å": ["S–Zr 2.72, S–Zr 2.74"], "packings_relaxed_with_the_potential": 50, "DFT's_other_packings_above_it_eV_per_molecule": [0.0, 0.01]}, {"molecules_per_nm²": 3.82, "area_per_molecule_Å²": 26.2, "molecules_in_the_cell": 2, "k_points": "4×9", "energy_of_the_equation_per_molecule_eV": {"rev-vdW-DF2": -2.86, "r²SCAN+rVV10": -3.1, "optB88-vdW": -3.37, "BEEF-vdW": -2.38}, "energy_per_area_in_rev-vdW-DF2_eV_per_nm²": -10.9, "change_of_work_function_eV": {"rev-vdW-DF2": 0.93, "r²SCAN+rVV10": 1.1, "optB88-vdW": 0.99, "BEEF-vdW": 1.01}, "work_function_of_the_clean_slab_eV": {"rev-vdW-DF2": 2.73, "r²SCAN+rVV10": 2.29, "optB88-vdW": 2.7, "BEEF-vdW": 2.7}, "tilt_of_each_tail_degrees": [49, 50], "thickness_Å": 12.2, "gauche_bonds_within_the_cell's_tails": 0, "each_molecule's_bonds_to_the_face_Å": ["S–Zr 2.74, S–Zr 2.75", "S–Zr 2.70, S–Zr 2.78"], "packings_relaxed_with_the_potential": 80, "DFT's_other_packings_above_it_eV_per_molecule": [0.02, 0.06]}, {"molecules_per_nm²": 3.18, "area_per_molecule_Å²": 31.4, "molecules_in_the_cell": 1, "k_points": "6×10", "energy_of_the_equation_per_molecule_eV": {"rev-vdW-DF2": -2.8, "r²SCAN+rVV10": -3.04, "optB88-vdW": -3.31, "BEEF-vdW": -2.34}, "energy_per_area_in_rev-vdW-DF2_eV_per_nm²": -8.9, "change_of_work_function_eV": {"rev-vdW-DF2": 0.81, "r²SCAN+rVV10": 0.98, "optB88-vdW": 0.87, "BEEF-vdW": 0.87}, "work_function_of_the_clean_slab_eV": {"rev-vdW-DF2": 2.73, "r²SCAN+rVV10": 2.28, "optB88-vdW": 2.7, "BEEF-vdW": 2.71}, "tilt_of_each_tail_degrees": [57], "thickness_Å": 10.6, "gauche_bonds_within_the_cell's_tails": 0, "each_molecule's_bonds_to_the_face_Å": ["S–Zr 2.73, S–Zr 2.77"], "packings_relaxed_with_the_potential": 64, "DFT's_other_packings_above_it_eV_per_molecule": [0.06, 0.1]}], "between_the_densities": {"molecules_per_nm²_with_the_lowest_energy_per_molecule": {"rev-vdW-DF2": 3.82, "r²SCAN+rVV10": 3.82, "optB88-vdW": 3.82, "BEEF-vdW": 4.77}, "one_density_is_within_0.05_eV_of_the_lowest_in_every_method": true, "energy_of_each_added_molecule_eV": {"from 3.18 to 3.82 per nm²": {"rev-vdW-DF2": -3.1, "r²SCAN+rVV10": -3.4, "optB88-vdW": -3.7, "BEEF-vdW": -2.6}, "from 3.82 to 4.77 per nm²": {"rev-vdW-DF2": -2.5, "r²SCAN+rVV10": -2.4, "optB88-vdW": -2.9, "BEEF-vdW": -2.6}}, "note": "An added molecule's energy is a small difference between two layers, which magnifies their errors several times."}, "structure_of_one_layer": {"molecules_per_nm²": 4.77, "cell_Å": [[4.488, 0.898, 0.0], [-0.898, 4.488, 0.0], [0.0, 0.0, 42.0]], "atoms_Å": ["Zr -0.45 2.24 1.00 held", "N 1.80 2.69 1.00 held", "Zr 1.80 2.69 3.29 held", "N -0.45 2.24 3.29 held", "Zr -0.44 2.24 5.58", "N 1.80 2.70 5.66", "Zr 1.80 2.71 7.92", "N 2.17 0.50 7.79", "Zr 2.24 0.45 1.00 held", "N 0.00 0.00 1.00 held", "Zr 0.00 0.00 3.29 held", "N 2.24 0.45 3.29 held", "Zr 2.24 0.45 5.58", "N -0.01 -0.01 5.66", "Zr -0.01 -0.01 7.92", "N -0.37 2.19 7.81", "S 2.46 4.17 10.12", "C 3.69 3.36 11.21", "C 4.05 4.26 12.38", "C 4.99 3.59 13.39", "C 5.31 4.48 14.58", "C 6.22 3.83 15.62", "C 6.52 4.74 16.81", "C 7.41 4.09 17.87", "C 7.70 4.99 19.07", "C 8.57 4.34 20.13", "C 8.86 5.24 21.33", "C 9.71 4.57 22.41", "C 9.98 5.46 23.62", "H 4.58 3.10 10.62", "H 3.25 2.41 11.56", "H 3.13 4.58 12.90", "H 4.53 5.18 11.99", "H 4.53 2.65 13.74", "H 5.93 3.29 12.88", "H 5.78 5.42 14.22", "H 4.36 4.79 15.07", "H 5.76 2.89 15.97", "H 7.18 3.54 15.14", "H 5.56 5.04 17.29", "H 6.99 5.68 16.46", "H 8.37 3.79 17.40", "H 6.94 3.15 18.22", "H 8.18 5.93 18.72", "H 6.74 5.30 19.52", "H 9.54 4.03 19.67", "H 8.09 3.41 20.48", "H 7.89 5.56 21.78", "H 9.36 6.17 20.99", "H 10.67 4.25 21.96", "H 9.21 3.64 22.74", "H 9.04 5.76 24.11", "H 10.51 6.39 23.32", "H 10.60 4.95 24.37"]}, "run_times": ["rev-vdW-DF2 relaxation of a molecule in VASP, with the learned potential PET-MAD-S choosing the steps, 2 runs (39 atoms): 254 to 431 s each on 32 vCPUs (AMD EPYC).", "single points of a molecule in VASP, in rev-vdW-DF2, optB88-vdW, BEEF-vdW (39 atoms): 370 s on 32 vCPUs (AMD EPYC).", "single points of a molecule in VASP, in r²SCAN+rVV10 (39 atoms): 375 s on 32 vCPUs (AMD EPYC).", "rev-vdW-DF2 relaxation of a molecule in VASP, with the learned potential PET-MAD-S choosing the steps (2 atoms): 160 s on 8 vCPUs (AMD EPYC).", "single points of a molecule in VASP, in rev-vdW-DF2, optB88-vdW, BEEF-vdW (2 atoms): 206 s on 8 vCPUs (AMD EPYC).", "single points of a molecule in VASP, in r²SCAN+rVV10 (2 atoms): 183 s on 8 vCPUs (AMD EPYC).", "search over packings with the learned potential PET-MAD-S and D3, 2 runs (54 to 62 atoms): 192 to 260 s each on 16 vCPUs (AMD EPYC, Intel Xeon).", "rev-vdW-DF2 relaxation in VASP, with the learned potential PET-MAD-S choosing the steps, 9 runs (54 to 116 atoms): 715 to 2,833 s each on 32 vCPUs (AMD EPYC, Intel Xeon).", "rev-vdW-DF2 relaxation in VASP, with the learned potential PET-MAD-S choosing the steps, 7 runs (16 to 40 atoms): 595 to 1,924 s each on 16 vCPUs (AMD EPYC, Intel Xeon).", "single points in VASP, in rev-vdW-DF2, optB88-vdW, BEEF-vdW, 4 runs (54 to 116 atoms): 1,566 to 4,480 s each on 32 vCPUs (AMD EPYC, Intel Xeon).", "single points in VASP, in r²SCAN+rVV10, 6 runs (16 to 116 atoms): 1,385 to 3,384 s each on 32 vCPUs (AMD EPYC, Intel Xeon).", "single points in VASP, in rev-vdW-DF2, with spin, 3 runs (54 to 116 atoms): 712 to 1,026 s each on 32 vCPUs (AMD EPYC, Intel Xeon).", "single points in VASP, in rev-vdW-DF2, optB88-vdW, BEEF-vdW, 4 runs (16 to 40 atoms): 1,317 to 4,336 s each on 16 vCPUs (AMD EPYC, Intel Xeon).", "search over packings with the learned potential PET-MAD-S and D3 (116 atoms): 730 s on 32 vCPUs (AMD EPYC)."]}